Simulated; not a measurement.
{"material": "Lu2Au2In", "structure_type": "space group P4/mbm", "space_group": "P4/mbm (127)", "method": "Plane-wave PAW DFT, on a perfect, fully ordered crystal. r²SCAN, PBEsol and RPBE each relaxed it at 0 K within its space group, and searched its primitive cell for a lower electronic or magnetic state. Each keeps its own lattice. The main method is r²SCAN, whose lattice and moments any further method takes, with no such search. Spin–orbit coupling is left out unless it's named. The values are thermal means at 295 K over the interpolated bands' Fermi surface, of both spins. ρλ is the resistivity times the mean free path if every state has the same path, and at equal specularity and reflection a lower one usually means that walls and grain boundaries cost less. Its mean is that of the mean conductivity. The ballistic conductance is per area of the named plane. Sheets are counted in the double-zone scheme where the space group sticks bands together. A separate HSE06 run did search for a lower state, and the doubts give its result. These values have no lab check of their own.", "conventional_cell_by_method": {"r²SCAN": {"a_A": 7.7984, "c_A": 3.637}, "PBEsol": {"a_A": 7.7465, "c_A": 3.6036}, "RPBE": {"a_A": 7.9516, "c_A": 3.7135}}, "primitive_cell_in_r²SCAN": {"vectors_A": [[7.7984, 0.0, 0.0], [0.0, 7.7984, 0.0], [0.0, 0.0, 3.637]], "fractional_sites": [["Lu", 0.1672, 0.6672, 0.0], ["Lu", 0.8328, 0.3328, 0.0], ["Lu", 0.3328, 0.1672, 0.0], ["Lu", 0.6672, 0.8328, 0.0], ["Au", 0.3697, 0.8697, 0.5], ["Au", 0.6303, 0.1303, 0.5], ["Au", 0.1303, 0.3697, 0.5], ["Au", 0.8697, 0.6303, 0.5], ["In", 0.0, 0.0, 0.5], ["In", 0.5, 0.5, 0.5]]}, "doubts": ["Some of these results are doubtful; see the notes after them."], "by_method": {"r²SCAN": {"rho_lambda_1e-16_ohm_m2": {"along a": 25.8, "along c": 8.89, "mean": 15.8}, "ballistic_conductance_1e15_S_m2": {"(001)": 0.647, "(100)": 0.32, "(110)": 0.307, "(101)": 0.623, "(111)": 0.602, "mean over all planes": 0.475}, "area_of_both_spins_per_A2": 19.4, "mean_speed_1e5_m_s": 6.24, "states_per_eV_and_atom": 0.503}, "PBEsol": {"rho_lambda_1e-16_ohm_m2": {"along a": 26.1, "along c": 8.92, "mean": 15.9}, "ballistic_conductance_1e15_S_m2": {"(001)": 0.647, "(100)": 0.32, "(110)": 0.308, "(101)": 0.622, "(111)": 0.6, "mean over all planes": 0.472}, "area_of_both_spins_per_A2": 19.2, "mean_speed_1e5_m_s": 5.9, "states_per_eV_and_atom": 0.516}, "RPBE": {"rho_lambda_1e-16_ohm_m2": {"along a": 24.0, "along c": 9.35, "mean": 15.8}, "ballistic_conductance_1e15_S_m2": {"(001)": 0.621, "(100)": 0.338, "(110)": 0.323, "(101)": 0.607, "(111)": 0.589, "mean over all planes": 0.476}, "area_of_both_spins_per_A2": 19.4, "mean_speed_1e5_m_s": 5.78, "states_per_eV_and_atom": 0.581}, "r²SCAN with spin–orbit coupling": {"rho_lambda_1e-16_ohm_m2": {"along a": 31.0, "along c": 9.01, "mean": 17.1}, "ballistic_conductance_1e15_S_m2": {"(001)": 0.63, "(100)": 0.269, "(110)": 0.26, "(101)": 0.599, "(111)": 0.573, "mean over all planes": 0.438}, "area_of_both_spins_per_A2": 17.9, "mean_speed_1e5_m_s": 5.6, "states_per_eV_and_atom": 0.515}, "LAK": {"rho_lambda_1e-16_ohm_m2": {"along a": 27.6, "along c": 8.89, "mean": 16.2}, "ballistic_conductance_1e15_S_m2": {"(001)": 0.644, "(100)": 0.301, "(110)": 0.291, "(101)": 0.616, "(111)": 0.594, "mean over all planes": 0.462}, "area_of_both_spins_per_A2": 18.8, "mean_speed_1e5_m_s": 6.44, "states_per_eV_and_atom": 0.471}, "TASK": {"rho_lambda_1e-16_ohm_m2": {"along a": 24.2, "along c": 8.73, "mean": 15.2}, "ballistic_conductance_1e15_S_m2": {"(001)": 0.657, "(100)": 0.335, "(110)": 0.319, "(101)": 0.639, "(111)": 0.619, "mean over all planes": 0.493}, "area_of_both_spins_per_A2": 20.1, "mean_speed_1e5_m_s": 6.86, "states_per_eV_and_atom": 0.478}, "HSE06": {"rho_lambda_1e-16_ohm_m2": {"along a": 28.3, "along c": 8.85, "mean": 16.3}, "ballistic_conductance_1e15_S_m2": {"(001)": 0.646, "(100)": 0.296, "(110)": 0.284, "(101)": 0.616, "(111)": 0.593, "mean over all planes": 0.459}, "area_of_both_spins_per_A2": 18.7, "mean_speed_1e5_m_s": 7.09, "states_per_eV_and_atom": 0.421}}, "mean_rho_lambda": {"range_across_methods_as_percent_of_their_mean": 12.0, "over_copper's_in_the_same_functional": {"r²SCAN": 2.4, "PBEsol": 2.44, "RPBE": 2.28, "r²SCAN with spin–orbit coupling": 2.6, "LAK": 2.46, "TASK": 2.32, "HSE06": 2.48}}, "sheets_in_r²SCAN_at_0_K_with_at_least_1_percent_of_the_area": [{"copies": 1, "form": "closed, around holes", "percent_of_the_area": 31.0, "mean_speed_1e5_m_s": 6.88}, {"copies": 2, "form": "open", "percent_of_the_area": 36.0, "mean_speed_1e5_m_s": 6.16}, {"copies": 2, "form": "open", "percent_of_the_area": 30.0, "mean_speed_1e5_m_s": 5.36}, {"copies": 2, "form": "closed, around electrons", "percent_of_the_area": 2.5, "mean_speed_1e5_m_s": 9.12}], "percent_of_the_projected_states_within_0.1_eV_of_the_Fermi_level_in_r²SCAN": {"Lu s": 6, "Lu p": 3, "Lu d": 56, "Au s": 2, "Au p": 8, "Au d": 6, "In s": 1, "In p": 16}, "notes_on_the_results": {"doubts": ["In r²SCAN, PBEsol, RPBE and r²SCAN with spin–orbit coupling the program warned that its phonons hadn't converged with their meshes.", "Its lattice has imaginary harmonic phonons at 295 K in r²SCAN, PBEsol and r²SCAN with spin–orbit coupling, of up to 2.8i meV. Whether the real crystal keeps this structure wasn't calculated.", "In HSE06 the program warned of a possible lower state, with a gap or unpaired spins, though true metals can get that warning too. A search of the primitive cell found none."]}, "run_times": ["r²SCAN relaxation of the crystal, with a search for lower electronic states, in the DFT code (10 atoms): 283 s on 32 vCPUs (Intel Xeon).", "PBEsol relaxation of the crystal, with a search for lower electronic states, in the DFT code (10 atoms): 60 s on 32 vCPUs (AMD EPYC).", "RPBE relaxation of the crystal, with a search for lower electronic states, in the DFT code (10 atoms): 70 s on 32 vCPUs (AMD EPYC).", "r²SCAN Fermi surface, in the DFT code (10 atoms): 58 s on 16 vCPUs (Intel Xeon).", "PBEsol Fermi surface, in the DFT code (10 atoms): 59 s on 16 vCPUs (Intel Xeon).", "RPBE Fermi surface, in the DFT code (10 atoms): 26 s on 16 vCPUs (AMD EPYC).", "r²SCAN with spin–orbit coupling Fermi surface, in the DFT code (10 atoms): 149 s on 16 vCPUs (AMD EPYC 9755).", "LAK Fermi surface, in the DFT code (10 atoms): 33 s on 16 vCPUs (AMD EPYC).", "TASK Fermi surface, in the DFT code (10 atoms): 42 s on 16 vCPUs (Intel Xeon 6975P-C).", "HSE06 Fermi surface, in the DFT code (10 atoms): 86 s on 16 vCPUs (AMD EPYC).", "HSE06 Fermi surface after a search for lower electronic states, in the DFT code (10 atoms): 1,353 s on 16 vCPUs (Intel Xeon)."]}